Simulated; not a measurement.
{"material": "P-3m1 HfS₂(0001) on P6₃/m Sr₃GaN₃(0001)", "family": "junctions of semiconductors and insulators", "design": {"substrate": "Sr3GaN3", "film": "HfS2", "fit": 1}, "method": "One abrupt interface between two stoichiometric slabs in vacuum, at 0 K, with the film strained to the substrate. Indices are on the axes of each space group's standard setting. Each crystal was relaxed beforehand in r²SCAN+rVV10 in VASP. The learned potential PET-MAD ranked its faces and endings, and with D3 chose the arrangement, and but for magnetic metals and some other magnets set the film's thinning and inner displacements and each slab's far face, which DFT holds as they are. r²SCAN+rVV10 in our DFT code (PAW, 480 eV, dipole correction) relaxed up to 6 Å on each side of the interface, and the same atoms of each slab alone, for up to three pairs of endings. The values are those of the pair with the highest work of separation less the cost of its two cuts, which is the potential's less what the bare slabs gain in DFT. Band edges are those of the unstrained bulk crystals in HSE06, plus any spin–orbit shift from r²SCAN in VASP, lined up by the atoms' potentials in each slab's middle, and followed to the interface along any field there.", "check_against_measurements": {"summary": "The valence offsets were compared with published measurements on 103 pairs, whatever face was measured, and the conduction offsets on 40, many of them derived from measured gaps. They were 0.91 and 0.93 eV off (root mean square). Half of the valence offsets were within 0.38 eV, but 19 missed by over 1 eV, and the worst by 3.9 eV. Sorted afterwards, those with a face that is said to be made neutral by a partly filled plane, or with a warning of a field, did no better than predicting no change, and those with a gap of over 6 eV were about 1.2 eV off. The work and the dipole are unchecked. About a fifth of the library was added after this comparison: most of its magnets, ordered alloys and semimetals, every crystal of over 24 atoms, and those with Pr, Nd or a noble gas.", "properties": {"valence offset": {"bar": "missed, with a mean error in a change of 0.92 eV, against a bar of 0.35 and 1.76 for predicting no change", "least_change_taken_as_resolved": "0.95 eV"}, "conduction offset": {"bar": "missed, with a mean error in a change of 0.70 eV, against a bar of 0.35 and 1.42 for predicting no change", "least_change_taken_as_resolved": "0.95 eV"}}}, "warnings": ["Nothing tests how far the two crystals would react in time, or whether this interface could be grown. Other faces, endings or oxygen contents can give very different values."], "caution": "Some of these results are doubtful; see the notes after them.", "substrate": {"formula": "Sr3GaN3", "space_group": "P6_3/m", "lattice_lengths_A": [7.549, 7.549, 5.401], "face": "(0001)", "cells_in_the_ending": 1, "outer_planes_before_relaxing": "Sr₃GaN₃, Sr₃GaN₃ at 2.7 Å", "on_the_relaxed_bare_face": "each element's outermost atom lies at a depth of 0.0 Å for Ga, 0.1 Å for Sr and 0.2 Å for N", "hse06_gap_eV": 1.42, "r2scan_rvv10_gap_without_spin_orbit_coupling_eV": 0.83, "spin_orbit_coupling_included": true, "bare_ionisation_energy_eV": 4.11, "bare_electron_affinity_eV": 2.69}, "film": {"formula": "HfS2", "space_group": "P-3m1", "lattice_lengths_A": [3.63, 3.63, 5.885], "face": "(0001)", "cells_in_the_ending": 1, "outer_planes_before_relaxing": "S, Hf at 1.4 Å, S at 2.9 Å", "on_the_relaxed_bare_face": "each element's outermost atom lies at a depth of 0.0 Å for S and 1.4 Å for Hf", "note": "The lattice lengths are the unstrained crystal's, and the bare levels the strained film's.", "hse06_gap_eV": 1.85, "r2scan_rvv10_gap_without_spin_orbit_coupling_eV": 1.33, "spin_orbit_coupling_included": true, "bare_ionisation_energy_eV": 6.97, "bare_electron_affinity_eV": 5.12}, "fit": "4 cells of HfS₂(0001) on 1 of Sr₃GaN₃(0001), with [1-210] along [11-20], in 49.3 Å² and 111 atoms; the film is strained by +4.0% and +4.0% in the plane and −2.6% along its normal", "values": {"valence_offset_eV": -1.31, "conduction_offset_eV": -0.89, "work_of_separation_J_per_m2": 0.49, "shortest_distance_across_A": 3.09, "interface_dipole_eV": 1.54, "alignment": "staggered (type II), with the lower conduction edge in HfS₂ and the higher valence edge in Sr₃GaN₃"}, "standard_errors": {"valence_offset_eV": 0.2, "conduction_offset_eV": 0.2, "interface_dipole_eV": 0.2}, "definitions": {"valence_offset_eV": "The film's valence edge less the substrate's.", "conduction_offset_eV": "The film's conduction edge less the substrate's.", "work_of_separation_J_per_m2": "The energy to part the interface into two relaxed slabs, with the film still strained.", "shortest_distance_across_A": "The shortest distance between an atom of the substrate and one of the film.", "interface_dipole_eV": "How far joining raises the film's levels against the substrate's, from where a common vacuum level puts them.", "standard_errors": "Rough allowances for tied endings, a field in a slab, charge in r²SCAN's bands or a semimetal's gap on the k-mesh. They aren't statistical, and leave out the method's own error."}, "search": ["the learned potential PET-MAD, with D3's dispersion, relaxed 32 placings, and has a work of separation of 0.64 J/m² for this one", "Sr₃GaN₃ ends, before relaxing and in one cell of its face, in Sr₃GaN₃, Sr₃GaN₃ at 2.7 Å", "HfS₂ ends, before relaxing and in one cell of its face, in S, Hf at 1.4 Å, S at 2.9 Å"], "other_endings": [], "bonding": "shortest distance across 3.09 Å (S–Ga, the film's atom first); contacts within 1.17 times their covalent radii and 0.7 Å of both atoms' shortest: S–Sr 6.1 per nm² at 3.18–3.22 Å", "structure": {"cell_A": [[7.549, 0.0, 0.0], [-3.774, 6.537, 0.0], [0.0, 0.0, 60.48]], "symbols": "Sr Sr Sr Ga N N N Sr Sr Sr Ga N N N Sr Sr Sr Ga N N N Sr Sr Sr Ga N N N Sr Sr Sr Ga N N N Sr Sr Sr Ga N N N Sr Sr Sr Ga N N N Sr Sr Sr Ga N N N Sr Sr Sr Ga N N N S Hf S S Hf S S Hf S S Hf S S Hf S S Hf S S Hf S S Hf S S Hf S S Hf S S Hf S S Hf S S Hf S S Hf S S Hf S S Hf S", "substrate_atoms": 63, "positions_from_the_learned_potential_A": [[-2.22, 4.7, 8.0], [1.41, 6.11, 8.0], [0.81, 2.26, 8.0], [3.77, 2.18, 7.85], [2.89, 3.89, 8.02], [5.69, 2.08, 8.02], [2.72, 0.56, 8.02], [5.91, 1.87, 10.65], [2.44, 0.48, 10.65], [2.97, 4.19, 10.65], [-0.0, 4.36, 10.62], [0.78, 2.62, 10.63], [-1.9, 4.55, 10.63], [1.12, 5.91, 10.63], [-2.15, 4.68, 13.34], [1.35, 6.06, 13.34], [0.8, 2.34, 13.34], [3.77, 2.18, 13.34], [2.97, 3.91, 13.34], [5.68, 2.01, 13.34], [2.68, 0.62, 13.34], [5.92, 1.86, 16.04], [2.42, 0.48, 16.04], [2.98, 4.2, 16.04], [-0.0, 4.36, 16.04], [0.8, 2.62, 16.04], [-1.9, 4.53, 16.04], [1.1, 5.92, 16.04], [-2.15, 4.68, 18.74], [1.35, 6.06, 18.74], [0.8, 2.34, 18.74], [3.77, 2.18, 18.74], [2.97, 3.91, 18.74], [5.68, 2.01, 18.74], [2.68, 0.62, 18.74], [5.92, 1.86, 21.44], [2.42, 0.48, 21.44], [2.98, 4.2, 21.44], [-0.0, 4.36, 21.44], [0.8, 2.62, 21.44], [-1.9, 4.53, 21.44], [1.1, 5.92, 21.44], [-2.15, 4.68, 24.14], [1.35, 6.06, 24.14], [0.8, 2.34, 24.14], [3.77, 2.18, 24.14], [2.97, 3.91, 24.14], [5.68, 2.01, 24.14], [2.68, 0.62, 24.14], [5.92, 1.86, 26.86], [2.43, 0.48, 26.85], [2.98, 4.19, 26.86], [0.0, 4.36, 26.86], [0.78, 2.62, 26.83], [-1.9, 4.55, 26.83], [1.12, 5.91, 26.83], [-2.21, 4.7, 29.58], [1.41, 6.1, 29.56], [0.81, 2.27, 29.57], [3.78, 2.18, 29.57], [2.91, 3.89, 29.41], [5.69, 2.08, 29.41], [2.73, 0.58, 29.4], [3.82, 0.14, 52.63], [1.93, 1.23, 51.26], [3.82, 2.32, 49.9], [3.81, 0.15, 46.89], [1.92, 1.24, 45.52], [3.81, 2.33, 44.16], [3.81, 0.15, 41.16], [1.92, 1.24, 39.79], [3.81, 2.33, 38.42], [3.8, 0.12, 35.43], [1.92, 1.23, 34.09], [3.8, 2.3, 32.7], [-1.84, 3.41, 52.63], [3.82, 4.49, 51.26], [-1.85, 5.59, 49.9], [-1.85, 3.42, 46.89], [3.81, 4.51, 45.52], [-1.85, 5.6, 44.16], [-1.85, 3.42, 41.16], [3.81, 4.51, 39.79], [-1.85, 5.6, 38.42], [-1.86, 3.38, 35.44], [3.81, 4.46, 34.09], [-1.86, 5.56, 32.68], [0.04, 0.14, 52.63], [5.71, 1.23, 51.26], [0.04, 2.32, 49.9], [0.04, 0.15, 46.89], [5.7, 1.24, 45.52], [0.04, 2.33, 44.16], [0.04, 0.15, 41.16], [5.7, 1.24, 39.79], [0.04, 2.33, 38.42], [0.03, 0.12, 35.41], [5.67, 1.21, 34.09], [0.03, 2.3, 32.68], [1.93, 3.41, 52.63], [0.05, 4.49, 51.26], [1.93, 5.59, 49.9], [1.92, 3.42, 46.89], [0.04, 4.51, 45.52], [1.92, 5.6, 44.16], [1.92, 3.42, 41.16], [0.04, 4.51, 39.79], [1.92, 5.6, 38.42], [1.91, 3.39, 35.44], [0.03, 4.48, 34.1], [1.91, 5.56, 32.69]], "relaxed_positions_A": [[-2.22, 4.7, 8.0], [1.41, 6.11, 8.0], [0.81, 2.26, 8.0], [3.77, 2.18, 7.85], [2.89, 3.89, 8.02], [5.69, 2.08, 8.02], [2.72, 0.56, 8.02], [5.91, 1.87, 10.65], [2.44, 0.48, 10.65], [2.97, 4.19, 10.65], [-0.0, 4.36, 10.62], [0.78, 2.62, 10.63], [-1.9, 4.55, 10.63], [1.12, 5.91, 10.63], [-2.15, 4.68, 13.34], [1.35, 6.06, 13.34], [0.8, 2.34, 13.34], [3.77, 2.18, 13.34], [2.97, 3.91, 13.34], [5.68, 2.01, 13.34], [2.68, 0.62, 13.34], [5.92, 1.86, 16.04], [2.42, 0.48, 16.04], [2.98, 4.2, 16.04], [0.0, 4.36, 16.04], [0.8, 2.62, 16.04], [-1.9, 4.53, 16.04], [1.1, 5.92, 16.04], [-2.15, 4.68, 18.74], [1.35, 6.06, 18.74], [0.8, 2.34, 18.74], [3.77, 2.18, 18.74], [2.97, 3.91, 18.74], [5.68, 2.01, 18.74], [2.68, 0.62, 18.74], [5.92, 1.86, 21.44], [2.42, 0.48, 21.44], [2.98, 4.2, 21.44], [0.0, 4.36, 21.44], [0.8, 2.62, 21.44], [-1.9, 4.53, 21.44], [1.1, 5.92, 21.44], [-2.15, 4.68, 24.14], [1.35, 6.06, 24.14], [0.8, 2.34, 24.14], [3.77, 2.18, 24.14], [2.97, 3.91, 24.14], [5.68, 2.01, 24.14], [2.68, 0.62, 24.14], [5.91, 1.87, 26.84], [2.44, 0.48, 26.84], [2.97, 4.18, 26.84], [0.0, 4.36, 26.88], [0.79, 2.62, 26.85], [-1.9, 4.55, 26.85], [1.11, 5.91, 26.85], [-2.21, 4.71, 29.55], [1.41, 6.1, 29.54], [0.81, 2.27, 29.54], [3.78, 2.18, 29.57], [2.91, 3.88, 29.41], [5.68, 2.08, 29.41], [2.74, 0.58, 29.41], [3.81, 0.12, 52.63], [1.92, 1.21, 51.27], [3.81, 2.3, 49.9], [3.8, 0.13, 46.89], [1.91, 1.22, 45.53], [3.8, 2.31, 44.16], [3.8, 0.13, 41.16], [1.91, 1.22, 39.79], [3.8, 2.31, 38.43], [3.79, 0.12, 35.41], [1.92, 1.22, 34.03], [3.8, 2.3, 32.65], [-1.85, 3.39, 52.63], [3.81, 4.47, 51.27], [-1.86, 5.57, 49.9], [-1.86, 3.4, 46.89], [3.8, 4.49, 45.53], [-1.86, 5.58, 44.16], [-1.86, 3.4, 41.16], [3.8, 4.49, 39.79], [-1.86, 5.58, 38.43], [-1.86, 3.38, 35.41], [3.81, 4.46, 34.04], [-1.85, 5.56, 32.63], [0.03, 0.12, 52.63], [5.7, 1.21, 51.27], [0.03, 2.3, 49.9], [0.03, 0.13, 46.89], [5.69, 1.22, 45.53], [0.03, 2.31, 44.16], [0.03, 0.13, 41.16], [5.69, 1.22, 39.79], [0.03, 2.31, 38.43], [0.02, 0.12, 35.38], [5.67, 1.21, 34.03], [0.02, 2.31, 32.63], [1.92, 3.39, 52.63], [0.04, 4.47, 51.27], [1.92, 5.57, 49.9], [1.91, 3.4, 46.89], [0.03, 4.49, 45.53], [1.91, 5.58, 44.16], [1.91, 3.4, 41.16], [0.03, 4.49, 39.79], [1.91, 5.58, 38.43], [1.91, 3.39, 35.41], [0.02, 4.48, 34.07], [1.9, 5.55, 32.64]], "largest_force_eV_per_A": 0.012}, "notes_on_the_results": {"warnings": ["In the slab of HfS₂, the elements' potentials have shifted from the bulk's by amounts that differ by 0.37 eV, and their mean places its edges.", "In r²SCAN's narrower gaps the two crystals' bands overlap, so charge that passes between them may make the offsets too small."]}, "run_times": ["structure search with the learned potential PET-MAD and D3 (111 atoms): 158 s on 16 vCPUs (AMD EPYC).", "r²SCAN+rVV10 potentials and edges of a bulk crystal in our DFT code, 2 runs (3 to 14 atoms): 5 to 10 s each on 16 vCPUs (AMD EPYC).", "HSE06 band edges of a bulk crystal in our DFT code, 2 runs (3 to 14 atoms): 8 to 19 s each on 16 vCPUs (AMD EPYC).", "r²SCAN+rVV10 relaxation of a slab in our DFT code, 3 runs (48 to 111 atoms): 44 to 1,626 s each on 16 vCPUs (AMD EPYC).", "r²SCAN+rVV10 single point of a slab in our DFT code, 3 runs (48 to 111 atoms): 25 to 503 s each on 16 vCPUs (AMD EPYC, Intel Xeon)."]}